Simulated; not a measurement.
{"material": "Im-3m Nb(100) on Fd-3m Lu₂Ti₂O₇(100)", "family": "metals on semiconductors and insulators", "design": {"substrate": "Lu2Ti2O7", "film": "Nb", "fit": 1}, "method": "One abrupt interface between two stoichiometric slabs in vacuum, at 0 K, with the film strained to the substrate. Indices are on the axes of each space group's standard setting. Each crystal was relaxed beforehand in r²SCAN+rVV10 in VASP. The learned potential PET-MAD ranked its faces and endings, and with D3 chose the arrangement, and but for magnetic metals and some other magnets set the film's thinning and inner displacements and each slab's far face, which DFT holds as they are. r²SCAN+rVV10 in our DFT code (PAW, 480 eV, dipole correction) relaxed up to 6 Å on each side of the interface, and the same atoms of each slab alone, for up to three pairs of endings. The values are those of the pair with the highest work of separation less the cost of its two cuts, which is the potential's less what the bare slabs gain in DFT. Band edges are those of the unstrained bulk crystals in HSE06, plus any spin–orbit shift from r²SCAN in VASP, lined up by the atoms' potentials in each slab's middle, and followed to the interface along any field there.", "check_against_measurements": {"summary": "The barriers were compared with published measurements on 249 pairs, whatever face was measured and with a pair's two barriers related by its measured gap, and were 0.45 eV off for electrons and 0.53 for holes (root mean square), with the largest misses on wide gaps. Their differences between two substrates under one metal beat predicting none, though for electrons only narrowly without the gaps of over 5 eV, but those between two metals on one substrate didn't: they were 0.44 eV off against 0.38, though 70% of those measured at 0.2 eV or more had the right sign. The works were compared with those of 62 pairs, mostly from liquid drops on ceramics or glass and then raised by 28% (the median by which the solid metals' calculated surface energies exceed their liquids' measured surface tensions), and were 0.76 J/m² too high on average, most of all on nitrides, SiC and diamond, and their differences were worse than predicting none (1.04 against 0.54 J/m²). The dipole is unchecked. Where two metals' barriers were calculated to differ by 0.65 eV or more, the measured difference was typically a third of that, so a ranking of metals is the calculation's, and may not hold in real contacts. The 25 electron barriers that were calculated at 0.6 eV or less, with 1.5 eV or more for holes, were 0.5 eV too low on average. About a fifth of the library was added after this comparison: most of its magnets, ordered alloys and semimetals, every crystal of over 24 atoms, and those with Pr, Nd or a noble gas. Eleven electron barriers with those metals, seven of them Cr's, were then 0.77 eV off, or 0.43 without Cr on BN, which was 2.2 eV too low. Three more were stopped unfinished.", "properties": {"electron barrier": {"bar": "missed, with an error in a change of substrate of 0.63 eV, against a bar of 0.40 and 1.31 for predicting no change", "least_change_taken_as_resolved": "0.65 eV"}, "hole barrier": {"bar": "missed, with an error in a change of substrate of 0.80 eV, against a bar of 0.40 and 1.71 for predicting no change", "least_change_taken_as_resolved": "0.8 eV"}}, "failed": {"a barrier's change between two metals on one substrate": "an error of 0.44 eV, against a bar of 0.40 and 0.38 for predicting no change", "work of separation": "an error in a change of 1.04 J/m², against a bar of 0.45 and 0.54 for predicting no change"}}, "known_limit": "Against measurements of liquid metals on crystals with a gap, this method's works of separation did worse than predicting no change. They are those of ideal, clean faces, and can be many times the measured ones, above all on diamond, SiC and nitrides. Where our DFT code holds a lanthanide's 4f shell in the core, it uses pslibrary's PAW files with an added f projector. That projector was set by agreement with VASP, so a repeat in VASP isn't wholly independent.", "warnings": ["The 4f electrons of Lu are held in the core, as for a trivalent atom, by pslibrary's PAW files with an added f projector that was set by agreement with VASP.", "Nothing tests how far the two crystals would react in time, or whether this interface could be grown. Other faces, endings or oxygen contents can give very different values."], "caution": "Some of these results are doubtful; see the notes after them.", "substrate": {"formula": "Lu2Ti2O7", "space_group": "Fd-3m", "lattice_lengths_A": [9.937, 9.937, 9.937], "face": "(100)", "cells_in_the_ending": 1, "outer_planes_before_relaxing": "O, LuTi at 1.2 Å, O at 2.1 Å, O₄ at 2.5 Å (the cut goes through a plane of O₅, and leaves it partly filled, with O)", "on_the_relaxed_bare_face": "each element's outermost atom lies at a depth of 0.0 Å for O, 1.2 Å for Ti and 1.3 Å for Lu", "hse06_gap_eV": 4.27, "r2scan_rvv10_gap_without_spin_orbit_coupling_eV": 3.05, "spin_orbit_coupling_included": true, "bare_ionisation_energy_eV": 7.16, "bare_electron_affinity_eV": 2.89}, "film": {"formula": "Nb", "space_group": "Im-3m", "lattice_lengths_A": [3.294, 3.294, 3.294], "face": "(100)", "cells_in_the_ending": 1, "outer_planes_before_relaxing": "Nb, Nb at 1.6 Å", "note": "The lattice lengths are the unstrained crystal's, and the bare levels the strained film's.", "bare_work_function_eV": 4.09}, "fit": "5 cells of Nb(100) on 1 of Lu₂Ti₂O₇(100), with [012] along [011], in 49.4 Å² and 123 atoms; the film is strained by −4.6% and −4.6% in the plane and +4.9% along its normal", "values": {"electron_barrier_eV": 0.52, "hole_barrier_eV": 3.75, "work_of_separation_J_per_m2": 1.89, "shortest_distance_across_A": 2.01, "interface_dipole_eV": 0.68}, "standard_errors": {"work_of_separation_J_per_m2": 0.03, "electron_barrier_eV": 0.2, "hole_barrier_eV": 0.2, "interface_dipole_eV": 0.96, "shortest_distance_across_A": 0.02}, "definitions": {"electron_barrier_eV": "The substrate's conduction edge less the Fermi level.", "hole_barrier_eV": "The Fermi level less the substrate's valence edge.", "work_of_separation_J_per_m2": "The energy to part the interface into two relaxed slabs, with the film still strained.", "shortest_distance_across_A": "The shortest distance between an atom of the substrate and one of the film.", "interface_dipole_eV": "How far joining raises the film's levels against the substrate's, from where a common vacuum level puts them.", "standard_errors": "Rough allowances for tied endings, a field in a slab, charge in r²SCAN's bands or a semimetal's gap on the k-mesh. They aren't statistical, and leave out the method's own error."}, "search": ["the learned potential PET-MAD, with D3's dispersion, relaxed 30 placings of 2 pairs of endings, and has a work of separation of 2.12 J/m² for this one", "Lu₂Ti₂O₇ ends, before relaxing and in one cell of its face, in O, LuTi at 1.2 Å, O at 2.1 Å, O₄ at 2.5 Å (the cut goes through a plane of O₅, and leaves it partly filled, with O)"], "other_endings": ["in the same DFT with Lu₂Ti₂O₇ ending in O₂, LuTi at 1.2 Å, O at 2.1 Å, O₃ at 2.5 Å (the cut goes through a plane of O₅, and leaves it partly filled, with O₂), which ranks 0.05 J/m² behind: electron barrier 0.59 eV, hole barrier 3.68 eV, dipole −1.21 eV and work of separation 1.94 J/m², with a bare ionisation energy of 8.98 eV for Lu₂Ti₂O₇ and Nb–O nearest across (its joined cell's furthest atom, of O, moved 1.43 Å; less sure, for charge in r²SCAN's own bands and a rearranged joined cell)", "another pair of endings ties with the first, in this ranking or in the potential's alone, so its values could have come first"], "bonding": "shortest distance across 2.01 Å (Nb–O, the film's atom first); contacts within 1.17 times their covalent radii and 0.7 Å of both atoms' shortest: Nb–O 12.2 per nm² at 2.01–2.25 Å, Nb–Ti 2.0 per nm² at 2.67 Å", "structure": {"cell_A": [[7.027, 0.0, 0.0], [0.0, 7.027, 0.0], [0.0, 0.0, 46.08]], "symbols": "O Lu Ti O O O O O O Lu Lu Ti Ti O O O O O O O Lu Lu Ti Ti O O O O O O O Lu Lu Ti Ti O O O O O O O Lu Lu Ti Ti O O O O O O O Lu Lu Ti Ti O O O O O O O Lu Lu Ti Ti O O O O O O O Lu Lu Ti Ti O O O O O O Lu Ti O Nb Nb Nb Nb Nb Nb Nb Nb Nb Nb Nb Nb Nb Nb Nb Nb Nb Nb Nb Nb Nb Nb Nb Nb Nb Nb Nb Nb Nb Nb Nb Nb Nb Nb Nb", "substrate_atoms": 88, "positions_from_the_learned_potential_A": [[5.33, 2.23, 6.79], [5.54, 0.49, 8.1], [5.23, 3.57, 7.97], [3.63, 4.05, 8.65], [3.73, 0.23, 9.02], [6.2, 5.16, 8.41], [1.24, 2.65, 9.08], [5.45, 2.34, 9.3], [0.02, 0.21, 9.59], [3.16, 2.17, 9.87], [3.47, 5.58, 10.32], [6.93, 5.45, 10.2], [0.15, 2.04, 10.33], [7.02, 3.74, 11.25], [3.5, 3.65, 11.46], [1.49, 5.78, 11.18], [5.72, 1.52, 11.65], [1.59, 1.59, 11.48], [5.48, 5.72, 11.23], [3.51, 6.97, 12.13], [1.81, 3.49, 12.8], [5.26, 3.48, 12.72], [5.3, 0.12, 12.74], [1.77, 0.03, 12.74], [0.0, 0.0, 13.58], [0.0, 3.51, 13.99], [2.05, 1.47, 13.99], [4.98, 5.56, 13.99], [2.05, 5.56, 13.99], [4.98, 1.47, 13.99], [3.51, 3.51, 14.4], [0.0, 5.27, 15.23], [0.0, 1.76, 15.23], [3.51, 1.76, 15.23], [3.51, 5.27, 15.23], [3.51, 7.03, 16.06], [0.0, 0.0, 16.47], [4.98, 2.05, 16.47], [2.05, 4.98, 16.47], [4.98, 4.98, 16.47], [2.05, 2.05, 16.47], [7.03, 3.51, 16.88], [5.27, 0.0, 17.71], [1.76, 7.03, 17.71], [1.76, 3.51, 17.71], [5.27, 3.51, 17.71], [3.51, 3.51, 18.55], [3.51, 7.03, 18.96], [5.56, 4.98, 18.96], [1.47, 2.05, 18.96], [5.56, 2.05, 18.96], [1.47, 4.98, 18.96], [0.0, 7.03, 19.37], [3.51, 1.76, 20.2], [3.51, 5.27, 20.2], [0.0, 5.27, 20.2], [0.0, 1.76, 20.2], [7.03, 3.51, 21.03], [3.51, 3.51, 21.44], [1.47, 5.56, 21.44], [5.56, 1.47, 21.44], [1.47, 1.47, 21.44], [5.56, 5.56, 21.44], [3.51, 7.03, 21.85], [1.69, 3.65, 22.63], [5.31, 3.47, 22.66], [5.27, 6.99, 22.6], [1.74, 6.96, 22.66], [7.02, 7.01, 23.34], [0.01, 3.32, 24.04], [1.91, 1.01, 24.56], [5.18, 5.27, 24.03], [2.41, 5.51, 23.64], [5.01, 1.39, 24.03], [3.3, 3.23, 24.16], [6.57, 4.67, 25.82], [6.89, 1.4, 25.06], [3.53, 1.64, 25.13], [3.59, 5.08, 25.0], [3.81, 6.77, 25.7], [6.79, 6.84, 26.66], [1.71, 4.92, 25.92], [4.53, 4.02, 26.46], [3.1, 1.8, 27.0], [0.47, 2.75, 26.81], [1.96, 6.89, 26.88], [2.31, 3.61, 27.21], [3.04, 5.33, 27.92], [4.74, 4.2, 39.29], [6.85, 4.9, 37.65], [0.52, 2.79, 35.95], [6.85, 4.9, 34.23], [0.51, 2.75, 32.49], [6.7, 4.86, 30.91], [0.25, 2.83, 28.91], [6.15, 7.01, 39.29], [1.23, 0.68, 37.65], [1.93, 5.6, 35.95], [1.23, 0.68, 34.23], [1.91, 5.6, 32.52], [1.25, 0.7, 30.61], [1.73, 5.4, 29.42], [1.93, 5.6, 39.29], [4.04, 6.3, 37.65], [4.74, 4.2, 35.95], [4.04, 6.3, 34.23], [4.71, 4.21, 32.55], [4.06, 6.34, 30.86], [4.69, 4.41, 28.79], [3.34, 1.39, 39.29], [5.44, 2.09, 37.65], [6.15, 7.01, 35.95], [5.44, 2.09, 34.23], [6.18, 7.01, 32.54], [5.5, 2.09, 30.79], [6.22, 6.83, 28.71], [0.52, 2.79, 39.29], [2.63, 3.49, 37.65], [3.34, 1.38, 35.95], [2.63, 3.49, 34.23], [3.35, 1.38, 32.47], [2.65, 3.42, 30.76], [3.68, 1.47, 29.07]], "relaxed_positions_A": [[5.33, 2.23, 6.79], [5.54, 0.49, 8.1], [5.23, 3.57, 7.97], [3.63, 4.05, 8.65], [3.73, 0.23, 9.02], [6.2, 5.16, 8.41], [1.24, 2.65, 9.08], [5.45, 2.34, 9.3], [0.02, 0.21, 9.59], [3.16, 2.17, 9.87], [3.47, 5.58, 10.32], [6.93, 5.45, 10.2], [0.15, 2.04, 10.33], [7.02, 3.74, 11.25], [3.5, 3.65, 11.46], [1.49, 5.78, 11.18], [5.72, 1.52, 11.65], [1.59, 1.59, 11.48], [5.48, 5.72, 11.23], [3.51, 6.97, 12.13], [1.81, 3.49, 12.8], [5.26, 3.48, 12.72], [5.3, 0.12, 12.74], [1.77, 0.03, 12.74], [0.0, 0.0, 13.58], [0.0, 3.51, 13.99], [2.05, 1.47, 13.99], [4.98, 5.56, 13.99], [2.05, 5.56, 13.99], [4.98, 1.47, 13.99], [3.51, 3.51, 14.4], [0.0, 5.27, 15.23], [0.0, 1.76, 15.23], [3.51, 1.76, 15.23], [3.51, 5.27, 15.23], [3.51, 7.03, 16.06], [0.0, 0.0, 16.47], [4.98, 2.05, 16.47], [2.05, 4.98, 16.47], [4.98, 4.98, 16.47], [2.05, 2.05, 16.47], [7.03, 3.51, 16.88], [5.27, 0.0, 17.71], [1.76, 7.03, 17.71], [1.76, 3.51, 17.71], [5.27, 3.51, 17.71], [3.51, 3.51, 18.55], [3.51, 7.03, 18.96], [5.56, 4.98, 18.96], [1.47, 2.05, 18.96], [5.56, 2.05, 18.96], [1.47, 4.98, 18.96], [0.0, 7.03, 19.37], [3.51, 1.76, 20.2], [3.51, 5.27, 20.2], [0.0, 5.27, 20.2], [0.0, 1.76, 20.2], [7.03, 3.51, 21.03], [3.51, 3.51, 21.44], [1.47, 5.56, 21.44], [5.56, 1.47, 21.44], [1.47, 1.47, 21.44], [5.56, 5.56, 21.44], [3.51, 7.03, 21.85], [1.7, 3.67, 22.63], [5.3, 3.44, 22.67], [5.26, 6.94, 22.66], [1.77, 6.96, 22.69], [7.02, 7.02, 23.31], [0.02, 3.34, 23.98], [1.91, 1.02, 24.5], [5.16, 5.28, 24.0], [2.42, 5.5, 23.61], [5.04, 1.4, 24.04], [3.34, 3.23, 24.11], [6.58, 4.72, 25.73], [6.92, 1.44, 25.03], [3.53, 1.64, 25.14], [3.58, 5.04, 25.03], [3.78, 6.76, 25.67], [6.8, 6.87, 26.56], [1.69, 4.93, 25.85], [4.6, 4.06, 26.48], [3.06, 1.79, 26.97], [0.39, 2.79, 26.73], [1.95, 6.87, 26.83], [2.25, 3.61, 27.17], [2.98, 5.31, 27.87], [4.69, 4.27, 39.29], [6.79, 4.97, 37.65], [0.47, 2.86, 35.94], [6.79, 4.97, 34.22], [0.46, 2.81, 32.5], [6.64, 4.88, 30.93], [0.32, 2.86, 28.86], [6.09, 7.08, 39.29], [1.17, 0.75, 37.65], [1.88, 5.67, 35.94], [1.17, 0.75, 34.22], [1.87, 5.67, 32.49], [1.15, 0.73, 30.7], [1.65, 5.4, 29.38], [1.88, 5.67, 39.29], [3.98, 6.37, 37.65], [4.69, 4.26, 35.94], [3.98, 6.37, 34.22], [4.67, 4.28, 32.53], [4.05, 6.46, 30.76], [4.69, 4.46, 28.7], [3.28, 1.45, 39.29], [5.39, 2.16, 37.65], [6.09, 7.07, 35.94], [5.39, 2.15, 34.22], [6.09, 7.08, 32.5], [5.42, 2.15, 30.63], [6.27, 6.73, 28.67], [0.47, 2.86, 39.29], [2.58, 3.56, 37.65], [3.28, 1.45, 35.94], [2.58, 3.56, 34.22], [3.3, 1.46, 32.46], [2.59, 3.49, 30.83], [3.35, 1.57, 29.11]], "largest_force_eV_per_A": 0.033}, "notes_on_the_results": {"warnings": ["Lu₂Ti₂O₇'s bare levels, and so the dipole, are those of its partly filled plane, and may be far from a real surface's. So may the line-up, where the crystals hardly bond.", "The Fermi level has reached r²SCAN's own conduction band, whose carriers hold it back, so the barriers are less sure. The edges are read just behind the relaxed atoms.", "The joined cell has rearranged, moving an atom of O in Lu₂Ti₂O₇ by 1.8 Å, and another search could end elsewhere."]}, "run_times": ["structure search with the learned potential PET-MAD and D3 (123 atoms): 423 s on 16 vCPUs (AMD EPYC).", "r²SCAN+rVV10 potentials and edges of a bulk crystal in our DFT code (22 atoms): 30 s on 16 vCPUs (AMD EPYC).", "HSE06 band edges of a bulk crystal in our DFT code (22 atoms): 35 s on 60 vCPUs (AMD EPYC).", "r²SCAN+rVV10 relaxation of a slab in our DFT code, 8 runs (88 to 123 atoms): 149 to 4,883 s each on 16 vCPUs (AMD EPYC, Intel Xeon).", "r²SCAN+rVV10 single point of a slab in our DFT code, 2 runs (123 atoms): 1,030 to 1,855 s each on 60 vCPUs (Intel Xeon).", "r²SCAN+rVV10 single point of a slab in our DFT code, 2 runs (88 atoms): 580 to 662 s each on 16 vCPUs (Intel Xeon).", "r²SCAN+rVV10 relaxation of a slab in our DFT code (35 atoms): 34 s on 16 vCPUs (Intel Xeon).", "r²SCAN+rVV10 single point of a slab in our DFT code (35 atoms): 28 s on 16 vCPUs (Intel Xeon)."]}